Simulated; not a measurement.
{"material": "P-31m BaSb₂O₆(11-20) on R-3 La₄Ti₃O₁₂(0001)", "family": "junctions of semiconductors and insulators", "design": {"substrate": "La4Ti3O12", "film": "BaSb2O6", "fit": 1}, "method": "One abrupt interface between two stoichiometric slabs in vacuum, at 0 K, with the film strained to the substrate. Indices are on the axes of each space group's standard setting. Each crystal was relaxed beforehand in r²SCAN+rVV10 in VASP. The learned potential PET-MAD ranked its faces and endings, and with D3 chose the arrangement, and but for magnetic metals and some other magnets set the film's thinning and inner displacements and each slab's far face, which DFT holds as they are. r²SCAN+rVV10 in our DFT code (PAW, 480 eV, dipole correction) relaxed up to 6 Å on each side of the interface, and the same atoms of each slab alone, for up to three pairs of endings. The values are those of the pair with the highest work of separation less the cost of its two cuts, which is the potential's less what the bare slabs gain in DFT. Band edges are those of the unstrained bulk crystals in HSE06, plus any spin–orbit shift from r²SCAN in VASP, lined up by the atoms' potentials in each slab's middle, and followed to the interface along any field there.", "check_against_measurements": {"summary": "The valence offsets were compared with published measurements on 103 pairs, whatever face was measured, and the conduction offsets on 40, many of them derived from measured gaps. They were 0.91 and 0.93 eV off (root mean square). Half of the valence offsets were within 0.38 eV, but 19 missed by over 1 eV, and the worst by 3.9 eV. Sorted afterwards, those with a face that is said to be made neutral by a partly filled plane, or with a warning of a field, did no better than predicting no change, and those with a gap of over 6 eV were about 1.2 eV off. The work and the dipole are unchecked. About a fifth of the library was added after this comparison: most of its magnets, ordered alloys and semimetals, every crystal of over 24 atoms, and those with Pr, Nd or a noble gas.", "properties": {"valence offset": {"bar": "missed, with a mean error in a change of 0.92 eV, against a bar of 0.35 and 1.76 for predicting no change", "least_change_taken_as_resolved": "0.95 eV"}, "conduction offset": {"bar": "missed, with a mean error in a change of 0.70 eV, against a bar of 0.35 and 1.42 for predicting no change", "least_change_taken_as_resolved": "0.95 eV"}}}, "known_limit": "Our DFT code often warns that a k-mesh, which is shifted off Γ, lacks the crystal's symmetry. For 107 bulk crystals with that warning, the HSE06 gaps were within 0.1 eV of VASP's. Its effect on the slabs is untested.", "warnings": ["Nothing tests how far the two crystals would react in time, or whether this interface could be grown. Other faces, endings or oxygen contents can give very different values."], "caution": "Some of these results are doubtful; see the notes after them.", "substrate": {"formula": "La4Ti3O12", "space_group": "R-3", "lattice_lengths_A": [5.55, 5.55, 26.082], "face": "(0001)", "cells_in_the_ending": 1, "outer_planes_before_relaxing": "La, O₃ at 0.3 Å, Ti at 1.1 Å, LaO₃ at 2.4 Å", "on_the_relaxed_bare_face": "each element's outermost atom lies at a depth of 0.0 Å for La, 0.0 Å for O and 0.8 Å for Ti", "hse06_gap_eV": 4.5, "r2scan_rvv10_gap_without_spin_orbit_coupling_eV": 3.38, "spin_orbit_coupling_included": true, "bare_ionisation_energy_eV": 6.14, "bare_electron_affinity_eV": 1.64}, "film": {"formula": "BaSb2O6", "space_group": "P-31m", "lattice_lengths_A": [5.313, 5.313, 5.758], "face": "(11-20)", "cells_in_the_ending": 1, "outer_planes_before_relaxing": "O₂, O at 0.4 Å, BaSb₂ at 1.0 Å, O at 1.6 Å", "on_the_relaxed_bare_face": "each element's outermost atom lies at a depth of 0.0 Å for O, 1.0 Å for Ba and 1.2 Å for Sb", "note": "The lattice lengths are the unstrained crystal's, and the bare levels the strained film's.", "hse06_gap_eV": 4.87, "r2scan_rvv10_gap_without_spin_orbit_coupling_eV": 3.77, "spin_orbit_coupling_included": true, "bare_ionisation_energy_eV": 8.61, "bare_electron_affinity_eV": 3.74}, "fit": "1 cell of BaSb₂O₆(11-20) on 2 of La₄Ti₃O₁₂(0001), with [0001] along [1-210], in 53.3 Å² and 177 atoms; the film is strained by +4.4% and −3.6% in the plane and −1.1% along its normal", "values": {"valence_offset_eV": -0.43, "conduction_offset_eV": -0.06, "work_of_separation_J_per_m2": 1.37, "shortest_distance_across_A": 2.04, "interface_dipole_eV": 2.03, "alignment": "between types I and II, as the two conduction edges are nearly level"}, "standard_errors": {}, "definitions": {"valence_offset_eV": "The film's valence edge less the substrate's.", "conduction_offset_eV": "The film's conduction edge less the substrate's.", "work_of_separation_J_per_m2": "The energy to part the interface into two relaxed slabs, with the film still strained.", "shortest_distance_across_A": "The shortest distance between an atom of the substrate and one of the film.", "interface_dipole_eV": "How far joining raises the film's levels against the substrate's, from where a common vacuum level puts them."}, "search": ["the learned potential PET-MAD, with D3's dispersion, relaxed 32 placings, and has a work of separation of 1.41 J/m² for this one", "La₄Ti₃O₁₂ ends, before relaxing and in one cell of its face, in La, O₃ at 0.3 Å, Ti at 1.1 Å, LaO₃ at 2.4 Å", "BaSb₂O₆ ends, before relaxing and in one cell of its face, in O₂, O at 0.4 Å, BaSb₂ at 1.0 Å, O at 1.6 Å"], "other_endings": [], "bonding": "shortest distance across 2.04 Å (Sb–O, the film's atom first); contacts within 1.17 times their covalent radii and 0.7 Å of both atoms' shortest: Sb–O 3.7 per nm² at 2.04–2.21 Å, O–La 7.5 per nm² at 2.25–2.63 Å, Ba–O 1.9 per nm² at 2.97 Å, Ba–Ti 1.9 per nm² at 3.62 Å", "structure": {"cell_A": [[5.55, 0.0, 0.0], [0.0, 9.612, 0.0], [0.0, 0.0, 57.6]], "symbols": "La O O O Ti La O O O Ti O O O La Ti O O O La La O O O Ti La O O O Ti O O O La Ti O O O La La O O O Ti La O O O Ti O O O La Ti O O O La La O O O Ti La O O O Ti O O O La Ti O O O La La O O O Ti La O O O Ti O O O La Ti O O O La La O O O Ti La O O O Ti O O O La Ti O O O La O O O Ba Sb Sb O O O O O O Ba Sb Sb O O O O O O Ba Sb Sb O O O O O O Ba Sb Sb O O O O O O Ba Sb Sb O O O O O O Ba Sb Sb O O O O O O Ba Sb Sb O O O", "substrate_atoms": 114, "positions_from_the_learned_potential_A": [[5.55, 3.21, 7.19], [3.93, 0.42, 7.22], [1.17, 1.2, 7.22], [3.22, 3.19, 7.22], [2.77, 1.6, 8.0], [2.77, 4.81, 9.12], [1.53, 2.73, 9.33], [4.36, 2.11, 9.34], [5.19, 4.77, 9.33], [0.0, 3.2, 10.47], [4.01, 3.71, 11.52], [1.22, 4.29, 11.51], [0.34, 1.61, 11.52], [2.77, 1.6, 11.62], [2.77, 4.81, 12.8], [4.31, 1.14, 13.62], [1.6, 0.5, 13.62], [2.41, 3.17, 13.62], [0.0, 3.2, 13.92], [2.77, 1.6, 15.62], [4.01, 3.67, 15.92], [1.17, 4.3, 15.92], [0.37, 1.64, 15.92], [0.0, 0.0, 16.74], [5.55, 3.2, 17.92], [4.32, 1.08, 18.04], [1.55, 0.52, 18.04], [2.45, 3.2, 18.04], [2.77, 1.6, 19.12], [1.23, 2.12, 20.2], [4.0, 2.68, 20.2], [3.1, 0.0, 20.2], [0.0, 0.0, 20.31], [5.55, 3.2, 21.5], [4.31, 4.34, 22.31], [1.6, 3.71, 22.31], [5.18, 1.57, 22.31], [2.77, 1.6, 22.62], [2.77, 4.81, 24.31], [1.24, 2.07, 24.62], [3.95, 2.7, 24.62], [3.14, 0.04, 24.62], [0.0, 3.2, 25.43], [2.77, 1.54, 26.57], [4.35, 4.27, 26.76], [1.59, 3.66, 26.71], [5.22, 1.66, 26.85], [0.06, 9.59, 27.88], [4.4, 0.69, 29.32], [1.64, 0.79, 28.76], [3.08, 3.22, 29.07], [5.5, 3.2, 28.91], [2.62, 1.63, 30.28], [1.07, 2.32, 30.79], [3.64, 2.48, 31.72], [5.18, 4.9, 30.94], [5.3, 0.3, 31.71], [2.77, 8.02, 7.19], [1.16, 5.23, 7.22], [3.95, 6.0, 7.22], [0.45, 8.0, 7.22], [5.55, 6.41, 8.0], [5.55, 0.0, 9.12], [4.31, 7.53, 9.33], [1.59, 6.92, 9.34], [2.42, 9.57, 9.33], [2.78, 8.01, 10.47], [1.23, 8.52, 11.52], [3.99, 9.1, 11.51], [3.11, 6.42, 11.52], [0.0, 6.41, 11.62], [5.55, 9.61, 12.8], [1.54, 5.94, 13.62], [4.38, 5.31, 13.62], [5.18, 7.97, 13.62], [2.77, 8.01, 13.92], [-0.0, 6.41, 15.62], [1.24, 8.48, 15.92], [3.95, 9.11, 15.92], [3.14, 6.44, 15.92], [2.77, 4.81, 16.74], [2.77, 8.01, 17.92], [1.55, 5.89, 18.04], [4.32, 5.33, 18.04], [5.23, 8.01, 18.04], [-0.0, 6.41, 19.12], [4.0, 6.93, 20.2], [1.23, 7.49, 20.2], [0.32, 4.81, 20.2], [2.77, 4.81, 20.31], [2.77, 8.01, 21.5], [1.54, 9.15, 22.31], [4.38, 8.51, 22.31], [2.41, 6.37, 22.31], [-0.0, 6.41, 22.62], [-0.0, 9.61, 24.31], [4.01, 6.87, 24.62], [1.17, 7.51, 24.62], [0.37, 4.84, 24.62], [2.77, 8.01, 25.43], [5.52, 6.46, 26.63], [1.31, 9.15, 26.49], [4.09, 8.64, 26.91], [2.42, 6.33, 26.6], [2.74, 4.87, 27.73], [1.19, 5.27, 28.76], [3.94, 5.96, 28.8], [0.41, 7.92, 28.67], [2.86, 8.15, 29.25], [0.04, 6.49, 30.12], [4.48, 7.64, 30.96], [1.67, 6.85, 30.85], [2.63, 0.03, 31.38], [2.8, 4.84, 30.97], [4.25, 3.93, 50.41], [4.26, 7.85, 50.41], [4.81, 1.09, 49.5], [0.24, 5.89, 49.43], [3.59, 9.13, 49.25], [3.59, 2.65, 49.25], [2.32, 1.08, 49.11], [2.17, 7.9, 48.38], [2.17, 3.88, 48.38], [4.43, 8.76, 47.52], [4.43, 3.02, 47.52], [4.27, 5.89, 47.29], [0.54, 1.09, 46.82], [3.15, 4.31, 46.68], [3.15, 7.47, 46.68], [2.0, 5.89, 46.17], [2.03, 2.97, 45.68], [2.03, 8.81, 45.68], [4.24, 4.02, 45.04], [4.24, 7.76, 45.04], [4.25, 1.09, 44.62], [0.36, 5.89, 44.04], [3.14, 9.12, 44.04], [3.14, 2.66, 44.04], [2.02, 1.09, 43.46], [2.03, 7.76, 43.05], [2.03, 4.03, 43.05], [4.24, 8.83, 42.41], [4.24, 2.95, 42.41], [4.25, 5.89, 41.99], [0.36, 1.09, 41.41], [3.14, 4.31, 41.41], [3.14, 7.47, 41.41], [2.02, 5.89, 40.84], [2.03, 2.95, 40.42], [2.03, 8.83, 40.42], [4.24, 4.02, 39.78], [4.24, 7.76, 39.78], [4.25, 1.09, 39.36], [0.36, 5.89, 38.79], [3.14, 9.12, 38.79], [3.14, 2.66, 38.79], [2.02, 1.09, 38.21], [2.06, 7.69, 37.87], [2.06, 4.08, 37.85], [4.21, 8.79, 37.08], [4.28, 3.06, 37.21], [4.28, 5.95, 36.47], [0.15, 1.19, 36.14], [3.11, 4.32, 36.17], [3.0, 7.49, 36.13], [1.88, 5.86, 35.7], [2.0, 2.9, 35.4], [1.86, 8.95, 35.47], [4.19, 3.79, 34.51], [3.58, 7.65, 34.15], [3.87, 0.88, 33.85], [0.11, 5.9, 33.72], [2.38, 9.16, 33.57], [2.81, 2.65, 33.59], [1.35, 1.28, 33.43], [0.79, 8.31, 33.02], [1.94, 4.24, 32.97]], "relaxed_positions_A": [[5.55, 3.21, 7.19], [3.93, 0.42, 7.22], [1.17, 1.2, 7.22], [3.22, 3.19, 7.22], [2.77, 1.6, 8.0], [2.77, 4.81, 9.12], [1.53, 2.73, 9.33], [4.36, 2.11, 9.34], [5.19, 4.77, 9.33], [0.0, 3.2, 10.47], [4.01, 3.71, 11.52], [1.22, 4.29, 11.51], [0.34, 1.61, 11.52], [2.77, 1.6, 11.62], [2.77, 4.81, 12.8], [4.31, 1.14, 13.62], [1.6, 0.5, 13.62], [2.41, 3.17, 13.62], [0.0, 3.2, 13.92], [2.77, 1.6, 15.62], [4.01, 3.67, 15.92], [1.17, 4.3, 15.92], [0.37, 1.64, 15.92], [0.0, 0.0, 16.74], [5.55, 3.2, 17.92], [4.32, 1.08, 18.04], [1.55, 0.52, 18.04], [2.45, 3.2, 18.04], [2.77, 1.6, 19.12], [1.23, 2.12, 20.2], [4.0, 2.68, 20.2], [3.1, 0.0, 20.2], [0.0, 0.0, 20.31], [5.55, 3.2, 21.5], [4.31, 4.34, 22.31], [1.6, 3.71, 22.31], [5.18, 1.57, 22.31], [2.77, 1.6, 22.62], [2.77, 4.81, 24.31], [1.24, 2.07, 24.62], [3.95, 2.7, 24.62], [3.14, 0.04, 24.62], [0.0, 3.2, 25.43], [2.77, 1.54, 26.58], [4.34, 4.27, 26.76], [1.59, 3.66, 26.73], [5.22, 1.65, 26.85], [0.06, 9.59, 27.88], [4.4, 0.68, 29.33], [1.63, 0.79, 28.77], [3.08, 3.2, 29.09], [5.51, 3.2, 28.9], [2.62, 1.63, 30.29], [1.06, 2.3, 30.8], [3.63, 2.48, 31.74], [5.19, 4.89, 30.96], [5.28, 0.33, 31.72], [2.77, 8.02, 7.19], [1.16, 5.23, 7.22], [3.95, 6.0, 7.22], [0.45, 8.0, 7.22], [5.55, 6.41, 8.0], [5.55, 0.0, 9.12], [4.31, 7.53, 9.33], [1.59, 6.92, 9.34], [2.42, 9.57, 9.33], [2.78, 8.01, 10.47], [1.23, 8.52, 11.52], [3.99, 9.1, 11.51], [3.11, 6.42, 11.52], [0.0, 6.41, 11.62], [5.55, 9.61, 12.8], [1.54, 5.94, 13.62], [4.38, 5.31, 13.62], [5.18, 7.97, 13.62], [2.77, 8.01, 13.92], [0.0, 6.41, 15.62], [1.24, 8.48, 15.92], [3.95, 9.11, 15.92], [3.14, 6.44, 15.92], [2.77, 4.81, 16.74], [2.77, 8.01, 17.92], [1.55, 5.89, 18.04], [4.32, 5.33, 18.04], [5.23, 8.01, 18.04], [0.0, 6.41, 19.12], [4.0, 6.93, 20.2], [1.23, 7.49, 20.2], [0.32, 4.81, 20.2], [2.77, 4.81, 20.31], [2.77, 8.01, 21.5], [1.54, 9.15, 22.31], [4.38, 8.51, 22.31], [2.41, 6.37, 22.31], [0.0, 6.41, 22.62], [0.0, 9.61, 24.31], [4.01, 6.87, 24.62], [1.17, 7.51, 24.62], [0.37, 4.84, 24.62], [2.77, 8.01, 25.43], [5.52, 6.46, 26.64], [1.32, 9.13, 26.51], [4.1, 8.64, 26.92], [2.42, 6.34, 26.63], [2.74, 4.88, 27.74], [1.2, 5.26, 28.78], [3.95, 5.95, 28.82], [0.41, 7.91, 28.69], [2.86, 8.15, 29.26], [0.04, 6.49, 30.13], [4.49, 7.64, 30.98], [1.67, 6.85, 30.87], [2.64, 0.02, 31.42], [2.81, 4.85, 30.99], [4.26, 3.94, 50.39], [4.26, 7.86, 50.38], [4.82, 1.09, 49.47], [0.24, 5.89, 49.41], [3.59, 9.13, 49.22], [3.59, 2.66, 49.22], [2.32, 1.09, 49.08], [2.18, 7.91, 48.35], [2.18, 3.89, 48.35], [4.44, 8.77, 47.5], [4.44, 3.03, 47.5], [4.27, 5.9, 47.26], [0.55, 1.09, 46.79], [3.16, 4.32, 46.66], [3.16, 7.47, 46.65], [2.01, 5.9, 46.15], [2.04, 2.97, 45.66], [2.04, 8.82, 45.66], [4.25, 4.03, 45.01], [4.25, 7.76, 45.01], [4.25, 1.09, 44.59], [0.37, 5.9, 44.02], [3.14, 9.12, 44.01], [3.14, 2.67, 44.02], [2.03, 1.09, 43.44], [2.04, 7.76, 43.02], [2.04, 4.03, 43.02], [4.25, 8.83, 42.38], [4.25, 2.96, 42.38], [4.25, 5.9, 41.96], [0.37, 1.09, 41.39], [3.14, 4.32, 41.39], [3.14, 7.48, 41.39], [2.03, 5.9, 40.81], [2.04, 2.96, 40.39], [2.04, 8.84, 40.39], [4.25, 4.03, 39.76], [4.25, 7.76, 39.76], [4.25, 1.09, 39.34], [0.37, 5.9, 38.76], [3.14, 9.12, 38.76], [3.14, 2.67, 38.76], [2.03, 1.09, 38.18], [2.07, 7.7, 37.86], [2.08, 4.09, 37.84], [4.22, 8.78, 37.07], [4.3, 3.09, 37.2], [4.28, 5.96, 36.45], [0.15, 1.2, 36.11], [3.11, 4.33, 36.17], [3.0, 7.49, 36.12], [1.88, 5.87, 35.7], [2.01, 2.9, 35.41], [1.86, 8.96, 35.46], [4.2, 3.78, 34.52], [3.57, 7.65, 34.14], [3.86, 0.88, 33.86], [0.1, 5.91, 33.71], [2.38, 9.16, 33.56], [2.81, 2.65, 33.6], [1.34, 1.3, 33.46], [0.78, 8.32, 33.03], [1.95, 4.24, 32.98]], "largest_force_eV_per_A": 0.021}, "notes_on_the_results": {"warnings": ["The joined cell has rearranged, moving an atom of O in BaSb₂O₆ by 1.5 Å, and another search could end elsewhere."]}, "run_times": ["structure search with the learned potential PET-MAD and D3 (177 atoms): 541 s on 16 vCPUs (AMD EPYC).", "r²SCAN+rVV10 potentials and edges of a bulk crystal in our DFT code, 2 runs (9 to 19 atoms): 5 to 8 s each on 16 vCPUs (AMD EPYC).", "HSE06 band edges of a bulk crystal in our DFT code (19 atoms): 15 s on 60 vCPUs (AMD EPYC).", "HSE06 band edges of a bulk crystal in our DFT code (9 atoms): 8 s on 16 vCPUs (AMD EPYC).", "r²SCAN+rVV10 relaxation of a slab in our DFT code, 3 runs (63 to 177 atoms): 67 to 818 s each on 16 vCPUs (Intel Xeon).", "r²SCAN+rVV10 single point of a slab in our DFT code, 3 runs (63 to 177 atoms): 23 to 234 s each on 16 vCPUs (Intel Xeon)."]}